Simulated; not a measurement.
{"formula": "AgBi2O4", "space_group": "P4/ncc", "property": "Bader charges", "method": {"name": "r²SCAN, with Bader's analysis of the density", "program": "our DFT code", "known_error": "In our tests on over 100 crystals, our DFT code's and VASP's mean charges of an element differed by 0.01 e in the median, and by about 0.3 e at most, in perchlorates, where our DFT code's match a calculation with all the electrons."}, "notes": ["A Bader charge is not an oxidation state: in a salt it's usually smaller, and in an alloy it also counts how the atoms share the space.", "Our own script averages the atoms' charges, and gives any maximum of the density on a bond between two like atoms of a non-metal or metalloid to those atoms.", "The values leave out spin–orbit coupling.", "The remaining notes are on the crystal's structure and ground state.", "r²SCAN can choose the wrong magnetic order, or give one to a crystal that really has none."], "caution": "The crystal's structure or ground state is in some doubt; see the notes after the results.", "values": {"mean_charges_e": {"Ag": 0.91, "Bi": 1.86, "O": -1.16}, "mean_basin_volumes_Å3": {"Ag": 15.4, "Bi": 23.1, "O": 14.1}}, "structure": {"origin_choice": 2, "cell": {"a": 8.996, "c": 5.842}, "sites": [["Ag", "4c", 0.25, 0.25, 0.0754], ["Bi", "8f", 0.0757, 0.9243, 0.25], ["O", "16g", 0.0431, 0.1352, 0.0906]], "relaxed_in": "r²SCAN", "starting_structure": "a guess, made by putting other elements into another crystal's structure, and relaxing or resizing it with learned potentials"}, "ground_state": {"method": "r²SCAN", "program": "our DFT code", "energy_above_hull_meV_per_atom": 20, "magnetic_order": "antiferromagnetic"}, "notes_on_the_results": {"notes": ["The remaining notes are on the crystal's structure and ground state.", "The ground state's band edges weren't searched for again with spin–orbit coupling, so its gap with that may be too wide.", "Without a U, the gap in r²SCAN of a compound with moments on an open d shell can be several times too narrow."]}, "run_times": {"this_property": ["Our DFT code, r²SCAN single point with Bader charges (28 atoms, 90 k-points, spin-polarised): 85 s on 16 vCPUs (AMD EPYC)."]}}